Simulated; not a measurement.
{"material": "F-43m SiGe(110) on P-3m1 Ag₂BaS₂(0001)", "family": "junctions of semiconductors and insulators", "design": {"substrate": "Ag2BaS2", "film": "SiGe", "fit": 1}, "method": "One abrupt interface between two stoichiometric slabs in vacuum, at 0 K, with the film strained to the substrate. Indices are on the axes of each space group's standard setting. Each crystal was relaxed beforehand in r²SCAN+rVV10 in VASP. The learned potential PET-MAD ranked its faces and endings, and with D3 chose the arrangement, and but for magnetic metals and some other magnets set the film's thinning and inner displacements and each slab's far face, which DFT holds as they are. r²SCAN+rVV10 in our DFT code (PAW, 480 eV, dipole correction) relaxed up to 6 Å on each side of the interface, and the same atoms of each slab alone, for up to three pairs of endings. The values are those of the pair with the highest work of separation less the cost of its two cuts, which is the potential's less what the bare slabs gain in DFT. Band edges are those of the unstrained bulk crystals in HSE06, plus any spin–orbit shift, lined up by the atoms' potentials in each slab's middle, and followed to the interface along any field there. The spin–orbit shifts of Ag₂BaS₂ and SiGe are from r²SCAN in VASP. A bare slab's levels follow its field only until a band edge reaches the Fermi level, but the dipole follows it all the way, as the joined cell's levels do.", "check_against_measurements": {"summary": "The valence offsets were compared with published measurements on 103 pairs, whatever face was measured, and the conduction offsets on 40, many of them derived from measured gaps. They were 0.91 and 0.93 eV off (root mean square). Half of the valence offsets were within 0.38 eV, but 19 missed by over 1 eV, and the worst by 3.9 eV. Sorted afterwards, those with a face that is said to be made neutral by a partly filled plane, or with a warning of a field, did no better than predicting no change, and those with a gap of over 6 eV were about 1.2 eV off. The work and the dipole are unchecked. About a fifth of the library was added after this comparison: most of its magnets, ordered alloys and semimetals, every crystal of over 24 atoms, and those with Pr, Nd or a noble gas.", "properties": {"valence offset": {"bar": "missed, with a mean error in a change of 0.92 eV, against a bar of 0.35 and 1.76 for predicting no change", "least_change_taken_as_resolved": "0.95 eV"}, "conduction offset": {"bar": "missed, with a mean error in a change of 0.70 eV, against a bar of 0.35 and 1.42 for predicting no change", "least_change_taken_as_resolved": "0.95 eV"}}}, "known_limit": "Our DFT code often warns that a k-mesh, which is shifted off Γ, lacks the crystal's symmetry. For 107 bulk crystals with that warning, the HSE06 gaps were within 0.1 eV of VASP's. Its effect on the slabs is untested.", "warnings": ["Nothing tests how far the two crystals would react in time, or whether this interface could be grown. Other faces, endings or oxygen contents can give very different values."], "caution": "Some of these results are doubtful; see the notes after them.", "substrate": {"formula": "Ag2BaS2", "space_group": "P-3m1", "lattice_lengths_A": [4.353, 4.353, 7.203], "face": "(0001)", "cells_in_the_ending": 1, "outer_planes_before_relaxing": "Ag, S at 0.9 Å, Ba at 2.7 Å", "on_the_relaxed_bare_face": "each element's outermost atom lies at a depth of 0.0 Å for Ag, 0.5 Å for S and 2.4 Å for Ba", "hse06_gap_eV": 1.99, "r2scan_rvv10_gap_without_spin_orbit_coupling_eV": 1.36, "spin_orbit_coupling_included": true, "bare_ionisation_energy_eV": 5.6, "bare_electron_affinity_eV": 3.61}, "film": {"formula": "SiGe", "space_group": "F-43m", "lattice_lengths_A": [5.53, 5.53, 5.53], "face": "(110)", "cells_in_the_ending": 1, "outer_planes_before_relaxing": "SiGe, SiGe at 2.0 Å", "on_the_relaxed_bare_face": "each element's outermost atom lies at a depth of 0.0 Å for Ge and 0.8 Å for Si", "note": "The lattice lengths are the unstrained crystal's, and the bare levels the strained film's.", "hse06_gap_eV": 1.01, "r2scan_rvv10_gap_without_spin_orbit_coupling_eV": 0.72, "spin_orbit_coupling_included": true, "bare_ionisation_energy_eV": null, "bare_electron_affinity_eV": null}, "fit": "4 cells of SiGe(110) on 5 of Ag₂BaS₂(0001), with [1-10] along [1-100], in 82.0 Å² and 204 atoms; the film is strained by −1.6% and −3.6% in the plane and +1.6% along its normal", "values": {"valence_offset_eV": 1.14, "conduction_offset_eV": 0.16, "work_of_separation_J_per_m2": 1.0, "shortest_distance_across_A": 2.21, "interface_dipole_eV": 0.56, "alignment": "staggered (type II), with the lower conduction edge in Ag₂BaS₂ and the higher valence edge in SiGe"}, "standard_errors": {}, "definitions": {"valence_offset_eV": "The film's valence edge less the substrate's.", "conduction_offset_eV": "The film's conduction edge less the substrate's.", "work_of_separation_J_per_m2": "The energy to part the interface into two relaxed slabs, with the film still strained.", "shortest_distance_across_A": "The shortest distance between an atom of the substrate and one of the film.", "interface_dipole_eV": "How far joining raises the film's levels against the substrate's, from where a common vacuum level puts them."}, "search": ["the learned potential PET-MAD, with D3's dispersion, relaxed 32 placings, and has a work of separation of 1.05 J/m² for this one", "Ag₂BaS₂ ends, before relaxing and in one cell of its face, in Ag, S at 0.9 Å, Ba at 2.7 Å", "SiGe ends, before relaxing and in one cell of its face, in SiGe, SiGe at 2.0 Å", "the far face of SiGe, away from the interface, is capped with hydrogen, which the count of atoms includes"], "other_endings": [], "bonding": "shortest distance across 2.21 Å (Si–S, the film's atom first); contacts within 1.17 times their covalent radii and 0.7 Å of both atoms' shortest: Si–S 1.2 per nm² at 2.21 Å, Si–Ag 3.7 per nm² at 2.43–2.53 Å, Ge–S 1.2 per nm² at 2.44 Å, Ge–Ag 7.3 per nm² at 2.52–2.95 Å", "structure": {"cell_A": [[0.0, 7.539, 0.0], [-10.882, -3.769, 0.0], [0.0, 0.0, 67.2]], "symbols": "Ag S Ba S Ag Ag S Ba S Ag Ag S Ba S Ag Ag S Ba S Ag Ag S Ba S Ag Ag S Ba S Ag Ag S Ba S Ag Ag S Ba S Ag Ag S Ba S Ag Ag S Ba S Ag Ag S Ba S Ag Ag S Ba S Ag Ag S Ba S Ag Ag S Ba S Ag Ag S Ba S Ag Ag S Ba S Ag Ag S Ba S Ag Ag S Ba S Ag Ag S Ba S Ag Ag S Ba S Ag Ge Si Ge Si Ge Si Ge Si Ge Si Ge Si Ge Si Ge Si Ge Si Ge Si Ge Si Ge Si H H Ge Si Ge Si Ge Si Ge Si Ge Si Ge Si Ge Si Ge Si Ge Si Ge Si Ge Si Ge Si H H Ge Si Ge Si Ge Si Ge Si Ge Si Ge Si Ge Si Ge Si Ge Si Ge Si Ge Si Ge Si H H Ge Si Ge Si Ge Si Ge Si Ge Si Ge Si Ge Si Ge Si Ge Si Ge Si Ge Si Ge Si H H", "substrate_atoms": 100, "positions_from_the_learned_potential_A": [[-6.53, 1.26, 7.59], [-8.7, 2.51, 8.07], [-8.7, 0.0, 10.0], [-6.53, 1.26, 11.84], [-8.71, 2.51, 12.72], [-6.53, 1.26, 14.5], [-8.71, 2.51, 15.37], [-8.71, 0.0, 17.21], [-6.53, 1.26, 19.06], [-8.71, 2.51, 19.93], [-6.53, 1.26, 21.71], [-8.71, 2.51, 22.57], [-8.71, 0.0, 24.42], [-6.53, 1.26, 26.26], [-8.71, 2.51, 27.13], [-6.53, 1.26, 28.91], [-8.69, 2.5, 29.83], [-8.67, 0.02, 31.77], [-6.41, 1.29, 33.25], [-10.06, 2.69, 35.13], [-2.17, 1.26, 7.59], [-4.35, 2.51, 8.07], [-4.35, 0.0, 10.0], [-2.17, 1.26, 11.84], [-4.35, 2.51, 12.72], [-2.18, 1.26, 14.5], [-4.35, 2.51, 15.37], [-4.35, 0.0, 17.21], [-2.18, 1.26, 19.06], [-4.35, 2.51, 19.93], [-2.18, 1.26, 21.71], [-4.35, 2.51, 22.57], [-4.35, 0.0, 24.42], [-2.18, 1.26, 26.26], [-4.35, 2.51, 27.13], [-2.18, 1.26, 28.91], [-4.41, 2.56, 29.76], [-4.32, -0.01, 31.47], [-2.25, 1.16, 33.41], [-4.8, 2.48, 34.79], [-4.35, 5.02, 7.59], [-6.53, -1.26, 8.07], [-6.53, 3.77, 10.0], [-4.35, 5.02, 11.84], [-6.53, -1.26, 12.72], [-4.35, 5.03, 14.5], [-6.53, -1.26, 15.37], [-6.53, 3.77, 17.21], [-4.35, 5.03, 19.06], [-6.53, -1.26, 19.93], [-4.35, 5.03, 21.71], [-6.53, -1.26, 22.57], [-6.53, 3.77, 24.42], [-4.35, 5.03, 26.26], [-6.53, -1.26, 27.13], [-4.35, 5.03, 28.91], [-6.57, -1.27, 29.78], [-6.58, 3.82, 31.75], [-4.33, 5.0, 33.39], [-5.58, -0.78, 34.56], [-8.7, -2.51, 7.59], [-10.88, -1.26, 8.07], [-10.88, 3.77, 10.0], [-8.7, -2.51, 11.84], [0.0, 2.51, 12.72], [-8.71, -2.51, 14.5], [0.0, 2.51, 15.37], [0.0, 0.0, 17.21], [-8.71, -2.51, 19.06], [0.0, 2.51, 19.93], [-8.71, -2.51, 21.71], [0.0, 2.51, 22.57], [0.0, 0.0, 24.42], [-8.71, -2.51, 26.26], [0.0, 2.51, 27.13], [-8.71, -2.51, 28.91], [-10.85, -1.26, 29.8], [-10.87, -3.75, 31.67], [-8.83, -2.35, 34.19], [-10.75, -0.78, 34.83], [-10.88, 1.26, 7.59], [-2.17, 6.28, 8.07], [-2.17, 3.77, 10.0], [-10.88, 1.26, 11.84], [-2.18, 6.28, 12.72], [0.0, 5.03, 14.5], [-2.18, 6.28, 15.37], [-2.18, 3.77, 17.21], [0.0, 5.03, 19.06], [-2.18, 6.28, 19.93], [0.0, 5.03, 21.71], [-2.18, 6.28, 22.57], [-2.18, 3.77, 24.42], [0.0, 5.03, 26.26], [-2.18, 6.28, 27.13], [0.0, 5.03, 28.91], [-2.1, 6.28, 29.76], [-2.22, 3.72, 31.6], [-0.13, 5.03, 33.26], [-2.42, 6.06, 34.55], [-4.13, 1.62, 58.38], [-5.51, -0.27, 58.4], [-6.83, 3.5, 56.42], [-2.8, 1.61, 56.42], [-4.11, 1.61, 54.43], [-5.51, 3.5, 54.43], [-6.83, 3.5, 52.45], [-2.79, 1.61, 52.45], [-4.11, 1.61, 50.46], [-5.51, 3.5, 50.46], [-1.39, 3.5, 48.48], [-2.79, 1.61, 48.48], [-4.11, 1.61, 46.49], [-5.51, 3.5, 46.49], [-6.83, 3.5, 44.5], [-2.79, 1.61, 44.5], [-4.11, 1.61, 42.51], [-5.51, 3.5, 42.52], [-6.81, 3.56, 40.51], [-2.78, 1.62, 40.55], [-4.12, 1.7, 38.6], [-5.42, 3.65, 38.54], [-6.59, 3.38, 36.51], [-3.07, 2.13, 36.51], [-3.2, 1.62, 59.61], [-6.43, -0.27, 59.57], [-9.57, -2.15, 58.38], [-0.07, 7.27, 58.4], [-1.39, 3.5, 56.42], [-8.24, -2.16, 56.42], [-9.55, -2.16, 54.43], [-0.07, 3.5, 54.43], [-1.39, 3.5, 52.45], [-8.23, -2.16, 52.45], [-9.55, -2.16, 50.46], [-0.07, 3.5, 50.46], [-6.83, -0.27, 48.48], [-8.23, -2.16, 48.48], [-9.55, -2.16, 46.49], [-0.07, 3.5, 46.49], [-1.39, 3.5, 44.5], [-8.23, -2.16, 44.5], [-9.55, -2.16, 42.51], [-0.07, 3.5, 42.52], [-1.36, 3.49, 40.52], [-8.34, -2.19, 40.4], [-9.64, -2.37, 38.26], [-0.02, 3.4, 38.53], [-1.42, 3.83, 36.68], [-8.05, -2.29, 36.26], [-8.64, -2.15, 59.61], [-0.99, -0.27, 59.57], [-4.13, 5.39, 58.38], [-5.51, 3.5, 58.4], [-6.83, -0.27, 56.42], [-2.8, 5.38, 56.42], [-4.11, 5.38, 54.43], [-5.51, -0.27, 54.43], [-6.83, -0.27, 52.45], [-2.79, 5.38, 52.45], [-4.11, 5.38, 50.46], [-5.51, -0.27, 50.46], [-1.39, -0.27, 48.48], [-2.79, 5.38, 48.48], [-4.11, 5.38, 46.49], [-5.51, -0.27, 46.49], [-6.83, -0.27, 44.5], [-2.79, 5.38, 44.5], [-4.11, 5.38, 42.51], [-5.51, -0.27, 42.52], [-6.88, -0.3, 40.53], [-2.78, 5.39, 40.55], [-4.0, 5.59, 38.51], [-5.57, -0.18, 38.54], [-6.93, -0.23, 36.58], [-2.07, 6.1, 37.06], [-3.2, 5.39, 59.61], [-6.43, 3.5, 59.57], [-9.57, 1.62, 58.38], [-0.07, 3.5, 58.4], [-1.39, -0.27, 56.42], [-8.24, 1.61, 56.42], [-9.55, 1.61, 54.43], [-0.07, 7.27, 54.43], [-1.39, -0.27, 52.45], [-8.23, 1.61, 52.45], [-9.55, 1.61, 50.46], [-0.07, 7.27, 50.46], [-6.83, 3.5, 48.48], [-8.23, 1.61, 48.48], [-9.55, 1.61, 46.49], [-0.07, 7.27, 46.49], [-1.39, -0.27, 44.5], [-8.23, 1.61, 44.5], [-9.55, 1.61, 42.51], [-0.07, 7.27, 42.52], [-1.38, -0.27, 40.55], [-8.2, 1.65, 40.55], [-9.52, 1.55, 38.6], [-0.28, 7.04, 38.44], [-1.33, 0.71, 35.6], [-8.29, 1.7, 36.57], [-8.64, 1.62, 59.61], [-0.99, 3.5, 59.57]], "relaxed_positions_A": [[-6.53, 1.26, 7.59], [-8.7, 2.51, 8.07], [-8.7, 0.0, 10.0], [-6.53, 1.26, 11.84], [-8.71, 2.51, 12.72], [-6.53, 1.26, 14.5], [-8.71, 2.51, 15.37], [-8.71, 0.0, 17.21], [-6.53, 1.26, 19.06], [-8.71, 2.51, 19.93], [-6.53, 1.26, 21.71], [-8.71, 2.51, 22.57], [-8.71, 0.0, 24.42], [-6.53, 1.26, 26.26], [-8.71, 2.51, 27.13], [-6.53, 1.26, 28.91], [-8.72, 2.52, 29.84], [-8.7, 0.03, 31.71], [-6.44, 1.28, 33.29], [-10.17, 2.44, 35.16], [-2.17, 1.26, 7.59], [-4.35, 2.51, 8.07], [-4.35, 0.0, 10.0], [-2.17, 1.26, 11.84], [-4.35, 2.51, 12.72], [-2.18, 1.26, 14.5], [-4.35, 2.51, 15.37], [-4.35, 0.0, 17.21], [-2.18, 1.26, 19.06], [-4.35, 2.51, 19.93], [-2.18, 1.26, 21.71], [-4.35, 2.51, 22.57], [-4.35, 0.0, 24.42], [-2.18, 1.26, 26.26], [-4.35, 2.51, 27.13], [-2.18, 1.26, 28.91], [-4.44, 2.55, 29.75], [-4.35, -0.02, 31.47], [-2.35, 1.22, 33.45], [-4.74, 2.33, 34.82], [-4.35, 5.02, 7.59], [-6.53, -1.26, 8.07], [-6.53, 3.77, 10.0], [-4.35, 5.02, 11.84], [-6.53, -1.26, 12.72], [-4.35, 5.03, 14.5], [-6.53, -1.26, 15.37], [-6.53, 3.77, 17.21], [-4.35, 5.03, 19.06], [-6.53, -1.26, 19.93], [-4.35, 5.03, 21.71], [-6.53, -1.26, 22.57], [-6.53, 3.77, 24.42], [-4.35, 5.03, 26.26], [-6.53, -1.26, 27.13], [-4.35, 5.03, 28.91], [-6.58, -1.27, 29.78], [-6.59, 3.83, 31.75], [-4.35, 5.0, 33.42], [-5.53, -0.73, 34.58], [-8.7, -2.51, 7.59], [-10.88, -1.26, 8.07], [-10.88, 3.77, 10.0], [-8.7, -2.51, 11.84], [0.0, 2.51, 12.72], [-8.71, -2.51, 14.5], [0.0, 2.51, 15.37], [0.0, 0.0, 17.21], [-8.71, -2.51, 19.06], [0.0, 2.51, 19.93], [-8.71, -2.51, 21.71], [0.0, 2.51, 22.57], [0.0, 0.0, 24.42], [-8.71, -2.51, 26.26], [0.0, 2.51, 27.13], [-8.71, -2.51, 28.91], [-10.88, -1.25, 29.79], [-10.9, -3.7, 31.68], [-8.82, -2.31, 34.14], [-10.62, -0.64, 34.88], [-10.88, 1.26, 7.59], [-2.17, 6.28, 8.07], [-2.17, 3.77, 10.0], [-10.88, 1.26, 11.84], [-2.18, 6.28, 12.72], [0.0, 5.03, 14.5], [-2.18, 6.28, 15.37], [-2.18, 3.77, 17.21], [0.0, 5.03, 19.06], [-2.18, 6.28, 19.93], [0.0, 5.03, 21.71], [-2.18, 6.28, 22.57], [-2.18, 3.77, 24.42], [0.0, 5.03, 26.26], [-2.18, 6.28, 27.13], [0.0, 5.03, 28.91], [-2.13, 6.3, 29.76], [-2.28, 3.73, 31.55], [-0.18, 5.03, 33.14], [-2.37, 6.04, 34.52], [-4.07, 1.6, 58.36], [-5.46, -0.28, 58.37], [-6.78, 3.48, 56.39], [-2.74, 1.6, 56.39], [-4.06, 1.6, 54.4], [-5.46, 3.48, 54.41], [-6.78, 3.48, 52.42], [-2.74, 1.59, 52.42], [-4.06, 1.59, 50.44], [-5.46, 3.48, 50.44], [-1.34, 3.48, 48.45], [-2.74, 1.59, 48.45], [-4.06, 1.59, 46.46], [-5.46, 3.48, 46.46], [-6.78, 3.48, 44.48], [-2.74, 1.59, 44.48], [-4.06, 1.59, 42.49], [-5.46, 3.48, 42.49], [-6.76, 3.55, 40.5], [-2.72, 1.6, 40.53], [-4.09, 1.69, 38.61], [-5.38, 3.64, 38.54], [-6.56, 3.32, 36.5], [-3.01, 2.14, 36.55], [-3.14, 1.6, 59.58], [-6.38, -0.28, 59.55], [-9.51, -2.17, 58.36], [-0.02, 7.25, 58.37], [-1.34, 3.48, 56.39], [-8.18, -2.17, 56.39], [-9.5, -2.17, 54.4], [-0.02, 3.48, 54.41], [-1.34, 3.48, 52.42], [-8.18, -2.18, 52.42], [-9.5, -2.18, 50.44], [-0.02, 3.48, 50.44], [-6.78, -0.29, 48.45], [-8.18, -2.18, 48.45], [-9.5, -2.18, 46.46], [-0.02, 3.48, 46.46], [-1.34, 3.48, 44.48], [-8.18, -2.18, 44.48], [-9.5, -2.18, 42.49], [-0.02, 3.48, 42.49], [-1.31, 3.48, 40.49], [-8.3, -2.21, 40.38], [-9.57, -2.41, 38.22], [0.07, 3.38, 38.5], [-1.39, 3.88, 36.68], [-7.99, -2.31, 36.19], [-8.58, -2.17, 59.58], [-0.94, -0.28, 59.55], [-4.07, 5.37, 58.36], [-5.46, 3.49, 58.37], [-6.78, -0.29, 56.39], [-2.74, 5.37, 56.39], [-4.06, 5.36, 54.4], [-5.46, -0.29, 54.41], [-6.78, -0.29, 52.42], [-2.74, 5.36, 52.42], [-4.06, 5.36, 50.44], [-5.46, -0.29, 50.44], [-1.34, -0.29, 48.45], [-2.74, 5.36, 48.45], [-4.06, 5.36, 46.46], [-5.46, -0.29, 46.46], [-6.78, -0.29, 44.48], [-2.74, 5.36, 44.48], [-4.06, 5.36, 42.49], [-5.46, -0.29, 42.49], [-6.84, -0.33, 40.5], [-2.73, 5.38, 40.52], [-3.96, 5.57, 38.49], [-5.52, -0.19, 38.51], [-6.95, -0.23, 36.6], [-2.06, 6.15, 37.03], [-3.14, 5.37, 59.58], [-6.38, 3.49, 59.55], [-9.51, 1.6, 58.36], [-0.02, 3.49, 58.37], [-1.34, -0.29, 56.39], [-8.18, 1.6, 56.39], [-9.5, 1.6, 54.4], [-0.02, 7.25, 54.41], [-1.34, -0.29, 52.42], [-8.18, 1.59, 52.42], [-9.5, 1.59, 50.44], [-0.02, 7.25, 50.44], [-6.78, 3.48, 48.45], [-8.18, 1.59, 48.45], [-9.5, 1.59, 46.46], [-0.02, 7.25, 46.46], [-1.34, -0.29, 44.48], [-8.18, 1.59, 44.48], [-9.5, 1.59, 42.49], [-0.02, 7.25, 42.49], [-1.32, -0.29, 40.53], [-8.14, 1.63, 40.53], [-9.47, 1.54, 38.59], [-0.23, 7.02, 38.42], [-1.29, 0.72, 35.58], [-8.29, 1.68, 36.51], [-8.58, 1.6, 59.58], [-0.94, 3.49, 59.55]], "largest_force_eV_per_A": 0.041}, "notes_on_the_results": {"warnings": ["Alone, the slab of SiGe has states deep in its gap, as a face that isn't fully reconstructed does. Its bare levels, the dipole and the work may therefore be far from a real surface's, and so may the line-up where the crystals hardly bond.", "The joined cell has next to no gap in r²SCAN, so the offsets depend on how the states there are filled.", "The joined cell has rearranged, moving an atom of Ag in Ag₂BaS₂ by 1.7 Å and an atom of Ge in SiGe by 1.4 Å, and another search could end elsewhere."], "why_null": "Values of bare_ionisation_energy_eV and bare_electron_affinity_eV that aren't known to be sound are left out."}, "run_times": ["structure search with the learned potential PET-MAD and D3 (204 atoms): 496 s on 16 vCPUs (AMD EPYC).", "r²SCAN+rVV10 potentials and edges of a bulk crystal in our DFT code, 2 runs (2 to 5 atoms): 3 to 6 s each on 16 vCPUs (AMD EPYC).", "HSE06 band edges of a bulk crystal in our DFT code, 2 runs (2 to 5 atoms): 4 to 7 s each on 16 vCPUs (AMD EPYC).", "r²SCAN+rVV10 relaxation of a slab in our DFT code, 3 runs (100 to 204 atoms): 30 to 1,135 s each on 16 vCPUs (AMD EPYC, Intel Xeon).", "r²SCAN+rVV10 single point of a slab in our DFT code, 3 runs (100 to 204 atoms): 47 to 409 s each on 16 vCPUs (AMD EPYC, Intel Xeon).", "HSE06 band edges of Ag₂BaS₂, at listed points and over the zone, in our DFT code (5 atoms): 13 s on 16 vCPUs (Intel Xeon).", "HSE06 band edges of SiGe, at listed points and over the zone, in our DFT code (2 atoms): 6 s on 16 vCPUs (AMD EPYC)."]}